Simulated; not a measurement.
{"formula": "Na4Si2S5", "space_group": "P-1", "property": "effective masses", "method": {"name": "r²SCAN without spin–orbit coupling or phonons, as the bare bands' conductivity masses, averaged over each edge's carriers at 300 K", "program": "The DFT code and BoltzTraP2 26.3.1", "known_error": "In our tests against HSE06 with spin–orbit coupling, r²SCAN's mean masses were 8% off for the electrons of 12 semiconductors and 13% off for the holes of nine, which were mostly too light."}, "notes": ["A carrier's mass is the harmonic mean over directions.", "The distance to the next band is the least at one k-point, among the states within 0.1 eV of the edge.", "Coordinates of k are in the reciprocal axes of the conventional cell.", "The remaining notes are on the crystal's structure and ground state.", "The gap in r²SCAN is typically 20 to 30% too narrow, by our tests."], "values": {"electron_mass_mₑ": 0.76, "electron_masses_by_direction_mₑ": {"at 28° from the normal to the ac plane": 0.51, "at 20° from [1−1−1]": 0.81, "at 24° from a": 1.4}, "electron_density_of_states_mass_mₑ": 1.0, "effective_density_of_conduction_states_at_300_K_per_cm3": 2.6e+19, "conduction_bottom_at": "zone-boundary point k = (0, 0.5, 0.5)", "distance_to_the_next_conduction_band_eV": 0.24, "hole_mass_mₑ": 2.3, "hole_masses_by_direction_mₑ": {"at 8° from b": 0.85, "at 15° from the normal to the bc plane": 9.4, "at 5° from the normal to the ab plane": 28}, "hole_density_of_states_mass_mₑ": 4.7, "effective_density_of_valence_states_at_300_K_per_cm3": 2.5e+20, "valence_top_at": "zone-boundary point k = (0.5, 0.5, 0)", "distance_to_the_next_valence_band_eV": 0.23}, "structure": {"cell": {"a": 6.736, "b": 7.711, "c": 10.028, "alpha": 73.37, "beta": 70.35, "gamma": 80.82}, "sites": [["Na", "1a", 0, 0, 0], ["Na", "1h", 0.5, 0.5, 0.5], ["Na", "2i", 0.078, 0.4816, 0.3153], ["Na", "2i", 0.204, 0.0018, 0.5949], ["Na", "2i", 0.27, 0.509, 0.899], ["Si", "2i", 0.3806, 0.1548, 0.1655], ["Si", "2i", 0.4263, 0.8403, 0.2273], ["S", "2i", 0.0739, 0.2425, 0.1524], ["S", "2i", 0.1753, 0.7486, 0.4177], ["S", "2i", 0.2729, 0.2488, 0.7498], ["S", "2i", 0.3748, 0.7487, 0.0494], ["S", "2i", 0.4548, 0.247, 0.3199]], "relaxed_in": "r²SCAN", "starting_structure": "a guess, made by putting other elements into another crystal's structure, and relaxing or resizing it with learned potentials"}, "ground_state": {"method": "r²SCAN", "program": "dft", "energy_above_hull_meV_per_atom": 0, "magnetic_order": "none"}, "run_times": {"this_property": ["r²SCAN single point with band energies, 5 runs (22 atoms, 24 k-points): from 12 s (bands at 62 k-points) to 52 s (bands at 320 k-points) on 16 vCPUs, summing to 2.6 min.", "BoltzTraP2, band interpolation and Boltzmann transport (22 atoms, 7 bands, 582 irreducible k-points): 7 s on 4 vCPUs (AMD EPYC).", "Together these used 43 vCPU-minutes."]}}